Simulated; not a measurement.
{"series": "Local modes of F_O–H_i in litharge-type SnO, by charge", "what_changes": "the charge", "about": "These values are gathered from the members' own records, and the series may have further members that aren't given here. A pair of members is compared in the methods that have both. The methods disagree on it if two put it in opposite orders, each by more than any stated margin, and it's otherwise too close to tell if one is within that margin. Signs are counted likewise. A percentage is null where the mean size is within the margin. Agreement between methods doesn't show that they're right.", "quantities": [{"quantity": "the harmonic wavenumber of the highest local vibrational mode of the defect's light atoms and their neighbours, in cm⁻¹", "methods_and_checks": ["Plane-wave PAW DFT in VASP, by finite displacements, in cells of 64 to 224 sites. Each method relaxes the defect itself, on one fixed lattice. A mode counts as local only outside the host's phonon bands, so a defect with none may still vibrate faster than one whose mode lies in a gap between them. Another method's value is for the mode that is highest in r²SCAN, though it may not be that method's own highest. It's r²SCAN's value times their ratio, which may be from a smaller cell or fewer k-points. A small v is a vacancy. For modes of H, r²SCAN passed a check against 43 measured lines, mostly stretches, in Si, Ge, III–V and II–VI compounds and oxides. Taking the anharmonic fundamental where one is given, it was 3.3% off on average and 12% at worst, and its changes between defects in one host were 15% off, with the right sign in all 61 that were over 3%. Ten of those stretches have only a harmonic value, which was 5% too high on average. With the same anharmonic shifts, HSE06 was about 4% off (mostly too high), PBEsol 6% (mostly too low) and RPBE 3%."], "members": [{"member": "0", "note": "In r²SCAN it lies 166% above the host's phonon bands. The light atom with the largest share is H (99%), which is nearest to Sn at 1.93 Å and Sn at 1.93 Å.", "r²SCAN": 1423.0, "HSE06": 1396.0, "PBEsol": 1375.0, "RPBE": 1406.0}, {"member": "+2", "note": "In r²SCAN it lies 525% above the host's phonon bands. The light atom with the largest share is H (94%), which is nearest to O at 0.98 Å.", "r²SCAN": 3343.0, "HSE06": 3465.0, "PBEsol": 3186.0, "RPBE": 3291.0}], "agreement": {"margin": 10.0, "all methods": {"on_each_member's_sign": {"agree": 2, "disagree": 0}, "on_each_pair's_order": {"agree": 1, "disagree": 0}}, "HSE06 against r²SCAN": {"on_each_member's_sign": {"agree": 2, "disagree": 0}, "on_each_pair's_order": {"agree": 1, "disagree": 0}, "mean_difference": 47.5, "mean_absolute_difference_as_percent_of_the_mean_size": 3.1, "mean_absolute_difference_in_changes_between_members_as_percent_of_their_mean_size": 7.8}, "PBEsol against r²SCAN": {"on_each_member's_sign": {"agree": 2, "disagree": 0}, "on_each_pair's_order": {"agree": 1, "disagree": 0}, "mean_difference": -102.0, "mean_absolute_difference_as_percent_of_the_mean_size": 4.3, "mean_absolute_difference_in_changes_between_members_as_percent_of_their_mean_size": 5.7}, "RPBE against r²SCAN": {"on_each_member's_sign": {"agree": 2, "disagree": 0}, "on_each_pair's_order": {"agree": 1, "disagree": 0}, "mean_difference": -34.5, "mean_absolute_difference_as_percent_of_the_mean_size": 1.4, "mean_absolute_difference_in_changes_between_members_as_percent_of_their_mean_size": 1.8}}}]}